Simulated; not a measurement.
{"formula": "SrB2O(OH)6·2H2O", "space_group": "P-1", "property": "orbital make-up of the electronic states", "method": {"name": "r²SCAN+rVV10, with Löwdin's projections of the states", "program": "our DFT code", "known_error": "In our tests on 61 crystals, our DFT code and VASP agreed within 0.05 eV on a centre and 1 point on a share nine times in ten, but another choice of orbitals often changes a share by 10 to 60% of itself, and typically moves a centre by 0.1 eV, or by 0.3 for an early metal's d and 0.7 for a metal's p."}, "notes": ["Our DFT code projects the states on free atoms' orbitals, made orthogonal by Löwdin's method, and our own script averages over energy, so counts and shares are approximate.", "A shell's centre is the mean energy of the middle 80% of its filled states, over all its element's atoms, and its marks are the means around their 10% and 90% points. Its count includes its share of the bonds, so a formally empty shell has one too.", "What a shell has below the lowest energy that is counted, as in the 2s bands of N, O and F, is left out, so its count can be short.", "Energies are from the valence-band top, and states are counted down to −12 eV. A shell may have gaps between its marks, so its centre is a mean and needn't be a level. Weight in a distant band can pull a mark far out, and the centre too.", "The shares of the highest filled and the lowest empty state are means over any states that are degenerate with them. Those within 0.3 eV can differ, since a flatter band nearby can outweigh that state.", "The empty d shell of Sr is projected on for the shares, and not for the counts.", "The d shell of Sr is wide enough to take in part of the neighbours' states, so its weight in the filled states can be too high.", "The remaining notes are on the crystal's structure and ground state.", "The gap in r²SCAN+rVV10 is typically 20 to 30% too narrow, by our tests."], "caution": "Some of these results are doubtful; see the notes after them.", "structure": {"cell": {"a": 6.679, "b": 7.768, "c": 8.18, "alpha": 68.79, "beta": 68.06, "gamma": 73.55}, "sites": [["Sr", "2i", 0.0989, -0.0028, 0.2287], ["H", "2i", 0.0827, 0.6648, 0.6103], ["H", "2i", 0.1525, 0.2622, 0.4104], ["H", "2i", 0.1711, 0.4158, 0.0353], ["H", "2i", 0.1978, 0.6951, 0.0455], ["H", "2i", 0.2643, 0.5015, 0.2739], ["H", "2i", 0.3076, 0.4357, 0.4713], ["H", "2i", 0.3773, 0.4757, 0.6899], ["H", "2i", 0.4036, 0.9214, 0.4467], ["H", "2i", 0.4128, 0.7677, 0.7009], ["H", "2i", 0.4781, 0.1951, 0.0185], ["B", "2i", 0.1326, 0.3201, 0.8433], ["B", "2i", 0.3598, 0.994, 0.7912], ["O", "2i", 0.0162, 0.2199, 0.4369], ["O", "2i", 0.1054, 0.5999, 0.1243], ["O", "2i", 0.1646, 0.1371, 0.8216], ["O", "2i", 0.2067, 0.2995, 0.9998], ["O", "2i", 0.2436, 0.4616, 0.6784], ["O", "2i", 0.3109, 0.8862, 0.6954], ["O", "2i", 0.3638, 0.4197, 0.3457], ["O", "2i", 0.3748, 0.8685, 0.9746], ["O", "2i", 0.4356, 0.9349, 0.3164]], "relaxed_in": "r²SCAN+rVV10", "starting_structure": "a guess, made by putting other elements into another crystal's structure, and relaxing or resizing it with learned potentials"}, "values": {"filled_shells": {"H 1s": {"electrons_per_atom": 0.4, "centre_eV": -6.29, "lower_mark_eV": -7.6, "upper_mark_eV": -3.4}, "B 2p": {"electrons_per_atom": 1.1, "centre_eV": -5.1, "lower_mark_eV": -7.2, "upper_mark_eV": -2.6}, "O 2p": {"electrons_per_atom": 5.0, "centre_eV": -2.99, "lower_mark_eV": -7.1, "upper_mark_eV": -0.4}}, "shares_within_0.3_eV_of_the_valence_band_top_percent": {"O 2p": 97, "Sr 4d": 1, "the rest": 1}, "shares_within_0.3_eV_of_the_conduction_band_bottom_percent": {"H 1s": 33, "O 2p": 5, "Sr 4d": 4, "B 2p": 1, "the rest": 57}, "shares_of_the_highest_filled_state_percent": {"O 2p": 98, "the rest": 1}, "shares_of_the_lowest_empty_state_percent": {"H 1s": 32, "Sr 4d": 4, "O 2p": 3, "B 2p": 1, "the rest": 61}}, "ground_state": {"method": "r²SCAN+rVV10", "program": "our DFT code", "energy_above_hull_meV_per_atom": 0, "magnetic_order": "none"}, "notes_on_the_results": {"notes": ["The rest of the states lies in shells that aren't named, such as most elements' outer s, or in no orbital, as between the atoms. At the conduction-band bottom it is so large that the named shells are a poor description. Most metals' empty p shells aren't projected on, so their neighbours' counts and shares take in part of that weight."]}, "run_times": {"this_property": ["Our DFT code, r²SCAN+rVV10 single point with density of states, 2 runs (44 atoms, 4×4×4 k-mesh, 576-point k-mesh for the density of states): 2.4 to 2.8 min each on 16 vCPUs (Intel Xeon).", "Of these, the runs added for the analysis of the shells (methods run: r²SCAN+rVV10) used 44 vCPU-minutes.", "Of these, the runs added for the analysis of the band edges (methods run: r²SCAN+rVV10) used 38 vCPU-minutes.", "A calculation may also rest on runs that weren't added for it."]}}